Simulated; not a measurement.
{"material": "F-43m BAs(110) on P2₁3 OsSi(110)", "family": "junctions of semiconductors and insulators", "design": {"substrate": "OsSi", "film": "BAs", "fit": 1}, "method": "One abrupt interface between two stoichiometric slabs in vacuum, at 0 K, with the film strained to the substrate. Indices are on the axes of each space group's standard setting. Each crystal was relaxed beforehand in r²SCAN+rVV10 in VASP. The learned potential PET-MAD ranked its faces and endings, and with D3 chose the arrangement, and but for magnetic metals and some other magnets set the film's thinning and inner displacements and each slab's far face, which DFT holds as they are. r²SCAN+rVV10 in our DFT code (PAW, 480 eV, dipole correction) relaxed up to 6 Å on each side of the interface, and the same atoms of each slab alone, for up to three pairs of endings. The values are those of the pair with the highest work of separation less the cost of its two cuts, which is the potential's less what the bare slabs gain in DFT. Band edges are those of the unstrained bulk crystals in HSE06, plus any spin–orbit shift from r²SCAN in VASP, lined up by the atoms' potentials in each slab's middle, and followed to the interface along any field there.", "check_against_measurements": {"summary": "The valence offsets were compared with published measurements on 103 pairs, whatever face was measured, and the conduction offsets on 40, many of them derived from measured gaps. They were 0.91 and 0.93 eV off (root mean square). Half of the valence offsets were within 0.38 eV, but 19 missed by over 1 eV, and the worst by 3.9 eV. Sorted afterwards, those with a face that is said to be made neutral by a partly filled plane, or with a warning of a field, did no better than predicting no change, and those with a gap of over 6 eV were about 1.2 eV off. The work and the dipole are unchecked. About a fifth of the library was added after this comparison: most of its magnets, ordered alloys and semimetals, every crystal of over 24 atoms, and those with Pr, Nd or a noble gas.", "properties": {"valence offset": {"bar": "missed, with a mean error in a change of 0.92 eV, against a bar of 0.35 and 1.76 for predicting no change", "least_change_taken_as_resolved": "0.95 eV"}, "conduction offset": {"bar": "missed, with a mean error in a change of 0.70 eV, against a bar of 0.35 and 1.42 for predicting no change", "least_change_taken_as_resolved": "0.95 eV"}}}, "known_limit": "Our DFT code often warns that a k-mesh, which is shifted off Γ, lacks the crystal's symmetry. For 107 bulk crystals with that warning, the HSE06 gaps were within 0.1 eV of VASP's. Its effect on the slabs is untested.", "warnings": ["Nothing tests how far the two crystals would react in time, or whether this interface could be grown. Other faces, endings or oxygen contents can give very different values."], "caution": "Some of these results are doubtful; see the notes after them.", "substrate": {"formula": "OsSi", "space_group": "P2_13", "lattice_lengths_A": [4.744, 4.744, 4.744], "face": "(110)", "cells_in_the_ending": 1, "outer_planes_before_relaxing": "Si, OsSi at 0.6 Å, Os₂ at 1.4 Å, OsSi at 2.3 Å", "on_the_relaxed_bare_face": "each element's outermost atom lies at a depth of 0.0 Å for Si and 0.6 Å for Os", "hse06_gap_eV": 0.79, "r2scan_rvv10_gap_without_spin_orbit_coupling_eV": 0.62, "spin_orbit_coupling_included": true, "bare_ionisation_energy_eV": 5.47, "bare_electron_affinity_eV": 4.67}, "film": {"formula": "BAs", "space_group": "F-43m", "lattice_lengths_A": [4.78, 4.78, 4.78], "face": "(110)", "cells_in_the_ending": 1, "outer_planes_before_relaxing": "BAs, BAs at 1.7 Å", "on_the_relaxed_bare_face": "each element's outermost atom lies at a depth of 0.0 Å for As and 0.5 Å for B", "note": "The lattice lengths are the unstrained crystal's, and the bare levels the strained film's.", "hse06_gap_eV": 1.75, "r2scan_rvv10_gap_without_spin_orbit_coupling_eV": 1.34, "spin_orbit_coupling_included": true, "bare_ionisation_energy_eV": 5.4, "bare_electron_affinity_eV": 3.64}, "fit": "2 cells of BAs(110) on 1 of OsSi(110), with [001] along [001], in 31.8 Å² and 112 atoms; the film is strained by −0.8% and −0.8% in the plane and +0.4% along its normal", "values": {"valence_offset_eV": -0.71, "conduction_offset_eV": 0.25, "work_of_separation_J_per_m2": 2.5, "shortest_distance_across_A": 1.99, "interface_dipole_eV": -0.78, "alignment": "straddling (type I), with the lower conduction edge in OsSi and the higher valence edge in OsSi"}, "standard_errors": {}, "definitions": {"valence_offset_eV": "The film's valence edge less the substrate's.", "conduction_offset_eV": "The film's conduction edge less the substrate's.", "work_of_separation_J_per_m2": "The energy to part the interface into two relaxed slabs, with the film still strained.", "shortest_distance_across_A": "The shortest distance between an atom of the substrate and one of the film.", "interface_dipole_eV": "How far joining raises the film's levels against the substrate's, from where a common vacuum level puts them."}, "search": ["the learned potential PET-MAD, with D3's dispersion, relaxed 32 placings, and has a work of separation of 2.90 J/m² for this one", "OsSi ends, before relaxing and in one cell of its face, in Si, OsSi at 0.6 Å, Os₂ at 1.4 Å, OsSi at 2.3 Å", "BAs ends, before relaxing and in one cell of its face, in BAs, BAs at 1.7 Å"], "other_endings": [], "bonding": "shortest distance across 1.99 Å (B–Si, the film's atom first); contacts within 1.17 times their covalent radii and 0.7 Å of both atoms' shortest: B–Si 3.1 per nm² at 1.99 Å, As–Os 6.3 per nm² at 2.39–2.60 Å, B–Os 6.3 per nm² at 2.39–2.46 Å", "structure": {"cell_A": [[4.744, 0.0, 0.0], [0.0, 6.709, 0.0], [0.0, 0.0, 60.48]], "symbols": "Si Os Si Os Os Os Si Si Si Os Si Os Os Os Si Si Si Os Si Os Os Os Si Si Si Os Si Os Os Os Si Si Si Os Si Os Os Os Si Si Si Os Si Os Os Os Si Si Si Os Si Os Os Os Si Si B As B As B As B As B As B As B As B As B As B As B As B As B As B As B As B As B As B As B As B As B As B As B As B As B As B As B As B As", "substrate_atoms": 56, "positions_from_the_learned_potential_A": [[2.86, 3.38, 7.13], [0.56, 2.67, 7.69], [1.91, 0.67, 7.76], [1.9, 5.12, 8.5], [4.23, 0.17, 8.47], [2.95, 2.53, 9.37], [4.35, 4.56, 9.09], [0.43, 1.8, 9.91], [2.81, 6.69, 10.37], [0.57, 5.88, 10.97], [1.98, 3.99, 10.99], [1.8, 1.68, 11.83], [4.17, 3.37, 11.82], [2.97, 5.87, 12.64], [4.34, 1.1, 12.64], [0.41, 5.03, 13.22], [2.78, 3.35, 13.74], [0.59, 2.51, 14.32], [1.96, 0.58, 14.32], [1.78, 5.03, 15.15], [4.15, 0.0, 15.15], [2.97, 2.52, 15.99], [4.34, 4.45, 15.99], [0.41, 1.68, 16.57], [2.78, 0.0, 17.09], [0.59, 5.87, 17.67], [1.96, 3.93, 17.67], [1.78, 1.68, 18.51], [4.15, 3.35, 18.51], [2.97, 5.87, 19.35], [4.34, 1.1, 19.35], [0.41, 5.03, 19.93], [2.78, 3.35, 20.45], [0.59, 2.51, 21.02], [1.96, 0.58, 21.02], [1.78, 5.03, 21.86], [4.15, 0.0, 21.86], [2.97, 2.52, 22.7], [4.34, 4.45, 22.7], [0.41, 1.68, 23.28], [2.78, 0.0, 23.8], [0.59, 5.87, 24.38], [1.96, 3.93, 24.38], [1.79, 1.67, 25.19], [4.16, 3.37, 25.17], [2.96, 5.85, 26.1], [4.32, 1.1, 26.0], [0.44, 5.04, 26.64], [2.76, 3.43, 27.08], [0.62, 2.52, 27.63], [1.92, 0.52, 27.81], [1.76, 5.0, 28.69], [4.09, 0.05, 28.72], [3.05, 2.54, 29.3], [4.32, 4.47, 29.18], [0.5, 1.76, 29.83], [4.54, 0.21, 52.82], [0.8, 5.24, 53.35], [1.89, 5.24, 51.51], [3.06, 0.21, 51.49], [4.26, 0.21, 49.78], [0.71, 5.25, 49.8], [1.89, 5.24, 48.1], [3.08, 0.21, 48.1], [4.26, 0.21, 46.41], [0.7, 5.24, 46.41], [1.89, 5.24, 44.71], [3.08, 0.21, 44.71], [4.26, 0.21, 43.01], [0.7, 5.24, 43.01], [1.89, 5.24, 41.32], [3.08, 0.21, 41.32], [4.26, 0.21, 39.62], [0.7, 5.24, 39.62], [1.89, 5.24, 37.92], [3.08, 0.21, 37.92], [4.26, 0.21, 36.23], [0.7, 5.24, 36.23], [1.88, 5.25, 34.51], [3.07, 0.21, 34.53], [4.25, 0.21, 32.84], [0.69, 5.27, 32.78], [1.83, 5.23, 31.03], [3.1, 0.15, 31.08], [4.54, 3.57, 52.82], [0.8, 1.89, 53.35], [1.89, 1.89, 51.51], [3.06, 3.57, 51.49], [4.26, 3.57, 49.78], [0.71, 1.89, 49.8], [1.89, 1.89, 48.1], [3.08, 3.57, 48.1], [4.26, 3.57, 46.41], [0.7, 1.89, 46.41], [1.89, 1.89, 44.71], [3.08, 3.57, 44.71], [4.26, 3.57, 43.01], [0.7, 1.89, 43.01], [1.89, 1.89, 41.32], [3.08, 3.57, 41.32], [4.26, 3.57, 39.62], [0.7, 1.89, 39.62], [1.89, 1.89, 37.92], [3.08, 3.57, 37.92], [4.26, 3.57, 36.23], [0.7, 1.89, 36.23], [1.9, 1.88, 34.56], [3.08, 3.57, 34.56], [4.31, 3.56, 32.91], [0.7, 1.86, 32.9], [1.88, 1.84, 31.25], [2.95, 3.6, 31.43]], "relaxed_positions_A": [[2.86, 3.38, 7.13], [0.56, 2.67, 7.69], [1.91, 0.67, 7.76], [1.9, 5.12, 8.5], [4.23, 0.17, 8.47], [2.95, 2.53, 9.37], [4.35, 4.56, 9.09], [0.43, 1.8, 9.91], [2.81, 6.69, 10.37], [0.57, 5.88, 10.97], [1.98, 3.99, 10.99], [1.8, 1.68, 11.83], [4.17, 3.37, 11.82], [2.97, 5.87, 12.64], [4.34, 1.1, 12.64], [0.41, 5.03, 13.22], [2.78, 3.35, 13.74], [0.59, 2.51, 14.32], [1.96, 0.58, 14.32], [1.78, 5.03, 15.15], [4.15, 0.0, 15.15], [2.97, 2.52, 15.99], [4.34, 4.45, 15.99], [0.41, 1.68, 16.57], [2.78, 0.0, 17.09], [0.59, 5.87, 17.67], [1.96, 3.93, 17.67], [1.78, 1.68, 18.51], [4.15, 3.35, 18.51], [2.97, 5.87, 19.35], [4.34, 1.1, 19.35], [0.41, 5.03, 19.93], [2.78, 3.35, 20.45], [0.59, 2.51, 21.02], [1.96, 0.58, 21.02], [1.78, 5.03, 21.86], [4.15, 0.0, 21.86], [2.97, 2.52, 22.7], [4.34, 4.45, 22.7], [0.41, 1.68, 23.28], [2.78, 0.0, 23.8], [0.59, 5.87, 24.38], [1.96, 3.93, 24.38], [1.78, 1.67, 25.2], [4.15, 3.37, 25.2], [2.95, 5.86, 26.1], [4.32, 1.1, 26.03], [0.44, 5.05, 26.66], [2.75, 3.44, 27.1], [0.62, 2.52, 27.66], [1.92, 0.53, 27.85], [1.75, 5.0, 28.7], [4.07, 0.04, 28.75], [3.05, 2.57, 29.3], [4.33, 4.49, 29.27], [0.48, 1.75, 29.86], [4.5, 0.14, 52.89], [0.75, 5.17, 53.42], [1.85, 5.17, 51.58], [3.02, 0.14, 51.56], [4.22, 0.14, 49.85], [0.67, 5.17, 49.87], [1.84, 5.17, 48.18], [3.03, 0.14, 48.17], [4.22, 0.14, 46.48], [0.66, 5.17, 46.48], [1.84, 5.17, 44.78], [3.03, 0.14, 44.78], [4.22, 0.14, 43.09], [0.66, 5.17, 43.09], [1.84, 5.17, 41.39], [3.03, 0.14, 41.39], [4.22, 0.14, 39.69], [0.66, 5.17, 39.69], [1.84, 5.17, 38.0], [3.03, 0.14, 38.0], [4.22, 0.14, 36.3], [0.66, 5.17, 36.3], [1.84, 5.17, 34.58], [3.03, 0.13, 34.6], [4.2, 0.13, 32.89], [0.64, 5.19, 32.86], [1.78, 5.15, 31.08], [3.05, 0.06, 31.15], [4.5, 3.49, 52.89], [0.75, 1.81, 53.42], [1.85, 1.81, 51.58], [3.02, 3.49, 51.56], [4.22, 3.49, 49.85], [0.67, 1.82, 49.87], [1.84, 1.81, 48.18], [3.03, 3.49, 48.17], [4.22, 3.49, 46.48], [0.66, 1.82, 46.48], [1.84, 1.81, 44.78], [3.03, 3.49, 44.78], [4.22, 3.49, 43.09], [0.66, 1.82, 43.09], [1.84, 1.81, 41.39], [3.03, 3.49, 41.39], [4.22, 3.49, 39.69], [0.66, 1.82, 39.69], [1.84, 1.81, 38.0], [3.03, 3.49, 38.0], [4.22, 3.49, 36.3], [0.66, 1.82, 36.3], [1.85, 1.81, 34.63], [3.03, 3.49, 34.64], [4.25, 3.49, 32.98], [0.65, 1.79, 32.96], [1.86, 1.75, 31.29], [2.9, 3.52, 31.49]], "largest_force_eV_per_A": 0.015}, "notes_on_the_results": {"warnings": ["Alone, the slab of OsSi has states deep in its gap, as a face that isn't fully reconstructed does. Its bare levels, the dipole and the work may therefore be far from a real surface's, and so may the line-up where the crystals hardly bond.", "The joined cell has next to no gap in r²SCAN, so the offsets depend on how the states there are filled."]}, "run_times": ["structure search with the learned potential PET-MAD and D3 (112 atoms): 235 s on 16 vCPUs (AMD EPYC).", "r²SCAN+rVV10 potentials and edges of a bulk crystal in our DFT code, 2 runs (2 to 8 atoms): 4 to 5 s each on 16 vCPUs (AMD EPYC).", "HSE06 band edges of a bulk crystal in our DFT code, 2 runs (2 to 8 atoms): 7 to 8 s each on 16 vCPUs (AMD EPYC, Intel Xeon).", "r²SCAN+rVV10 relaxation of a slab in our DFT code, 3 runs (56 to 112 atoms): 82 to 762 s each on 16 vCPUs (AMD EPYC, Intel Xeon).", "r²SCAN+rVV10 single point of a slab in our DFT code, 3 runs (56 to 112 atoms): 110 to 303 s each on 16 vCPUs (Intel Xeon)."]}